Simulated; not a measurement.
{"property": "cleavage", "host": "ZnSe", "host_structure": "zinc-blende", "plane": "(1 1 0)", "series": ["The cleavage of zinc-blende ZnSe", "The cleavage of zinc-blende crystals on (1 1 0)"], "definition": "The work of separation is the energy to part the crystal at a cut, per unit area, and so is the sum of the two new faces' energies. The rigid one moves the two sides apart with no atom relaxed, and the traction is its slope with the opening. The cut is the one with the lowest relaxed work that was found in the plane's own cell, and the lowest work also counts any wider cell that was searched. Griffith's toughness is the stress intensity at which a sharp mode-I crack on this plane releases the lowest work, by anisotropic elasticity in plane strain. It is given as a range over the directions of the crack's front. It leaves out lattice trapping and plastic flow, so a ductile metal's real toughness is far higher. The z axis is the plane's normal, so a slab's upper face is (1 1 0).", "method": "r²SCAN in VASP 6.6.1 (a patched build), on 18 atoms that are 18.0 Å thick, in a cell of 4.01 × 5.67 Å, with about 12.5 Å of vacuum once they're apart. The learned potential PET-MAD ranked 2 cuts of the plane's own cell, and searched the lowest for other forms, in 34 relaxations from shakes and bursts of heat. It searched 3 doubled cells and the 2×2 one likewise, for reconstructions and stepped cuts, in 1567 more. r²SCAN then relaxed the starts that are listed, and every value and structure here is DFT's. No atom was added or removed, and a reconstruction of a longer period would be missed. Proposed forms in which a layer peels off were left out, since in a metastable crystal they begin another phase. So were clean faces on which the search's heat or hard shakes had put an atom on another element's site, or sunk one metal below another, which takes diffusion. The slab's middle, with 6 of its atoms, was held as in the crystal. The rest was relaxed on 20 k-points, and the energy is on 64 k-points, with Gaussian smearing of 0.1 eV and, where its faces differ, a dipole correction. A relaxation had that only if the slab has a gap and its two vacuum levels differ by over 1 eV. The closed cell has the same points in the plane, and its cut was opened by lengthening its third vector, with fewer points along that as it opens. All values are from plane waves to 600 eV and the PAW datasets Zn_GW and Se_GW. Stresses were corrected for the basis's Pulay stress. Moments, parallel on each face, were tried on the atoms that lose bonds, in the rigid cut and in any low slab with a gap under 0.6 eV. A magnetic state is given if it's over 4 meV lower, so where moments are just setting in, a traction can be too high by a few per cent of the peak. PBEsol and r²SCAN+rVV10 repeated the key energies, and the traction at r²SCAN's peak, as single points on its structures, strained to their own lattices, but for r²SCAN+rVV10, which is on r²SCAN's. HSE06 repeated the relaxed work on the unstrained structures and 12 k-points, with r²SCAN's change to the finer mesh added. The other functionals had the starting moments of r²SCAN's magnetic states, and tried no others. Bader's charges are from critic2. Neighbours are listed out to 2.99 Å, or to 1.22 times the nearest one's distance if that is more, and gaps are those on the k-mesh. There is no spin–orbit coupling, zero-point motion or temperature.", "known_errors": "On the cases calculated so far, the main method missed its check against published measurements, most of them taken from abstracts or at second hand: Griffith's toughness was off by 31% (0.18 MPa√m) at the median of 37 measured planes of brittle crystals, and too low in 25, and the order was right in 92% of the pairs whose measurements differ by over 30%. The plane of lowest toughness was one that is seen to cleave most readily in 36 of 47 crystals. In a sample of planes, a finer k-mesh or a thicker slab moved the work by under 1%, but by 3% where a face reconstructs deeply. Single points in a second code, our DFT code, on the same structures gave most works within 2%, and all within about 4%. With dispersion a slab still attracts its images: twice the vacuum raised such functionals' works by up to 0.013 J/m², which is 3% of a layered crystal's. A harder search of the wider cells was then added wherever a wider form competes, except in metallic elements, but such a plane may have a still lower one. The traction is that of the cut of the lowest rigid work, and on the learned potential another cut's peak is over 10% lower in 4% of planes.", "rigid_work_of_separation_J_per_m2": {"r2SCAN": 1.592, "PBEsol": 1.564, "r2SCAN+rVV10": 1.851}, "relaxed_work_of_separation_J_per_m2": {"r2SCAN": 0.848, "PBEsol": 0.827, "r2SCAN+rVV10": 1.1, "HSE06": 0.723}, "agreement_on_the_lowest_work": "The methods span 0.377 J/m², or 43% of their mean size.", "peak_traction_GPa": {"r2SCAN": 11.2, "PBEsol": 11.3, "r2SCAN+rVV10": 11.9}, "agreement_on_the_traction": "The methods span 0.7 GPa, or 6% of their mean size.", "opening_at_the_peak_r2SCAN_ang": 0.6, "Griffith_toughness_r2SCAN_MPa_sqrt_m": [0.259, 0.282], "stiffness_along_the_normal_r2SCAN_GPa": 113, "cut": {"bonds_broken_in_the_cell": "2 Zn–Se of 2.45 Å", "outermost_atoms": "1 Zn + 1 Se on both faces", "gap_between_its_atomic_planes_ang": 2.0, "bonds_broken_per_nm2": 8.8, "rigid_work_per_broken_bond_r2SCAN_eV": 1.13}, "perfect_crystal_r2SCAN": {"space_group": "F-43m (216)", "conventional_cell_to_which_the_indices_refer": {"a_ang": 5.668}, "gap_eV": 1.85, "atoms": [{"element": "Zn", "neighbours_ang": "4 Se at 2.454", "bader_charge_e": 0.82}, {"element": "Se", "neighbours_ang": "4 Zn at 2.454", "bader_charge_e": -0.82}]}, "rigid_opening_r2SCAN": {"columns": ["opening_ang", "energy_J_per_m2", "traction_GPa", "gap_eV"], "rows": ["0 | 0.0 | -0.06 | 1.85", "0.15 | 0.052 | 6.26 | 1.8", "0.3 | 0.175 | 9.5 | 1.75", "0.45 | 0.333 | 11.0 | 1.71", "0.6 | 0.501 | 11.2 | 1.67", "0.8 | 0.718 | 10.3 | 1.62", "1.05 | 0.95 | 8.29 | 1.56", "1.4 | 1.192 | 6.58 | 1.51", "1.9 | 1.396 | 2.83 | 1.47", "2.6 | 1.521 | 1.08 | 1.47", "3.6 | 1.576 | 0.23 | 1.52", "apart | 1.592 | – | 1.58"]}, "starts_on_the_coarser_mesh_r2SCAN": [{"start": "the rigid cut", "work_J_per_m2": 0.85, "ended": "as the one given"}, {"start": "a shake of the best", "work_J_per_m2": 0.85}], "relaxed_slab_r2SCAN": {"slab_gap_eV": 2.11, "ionisation_energy_of_the_highest_filled_level_which_may_be_a_surface_state_eV": 5.96, "outermost_atoms_of_either_face": [{"element": "Se", "depth_ang": 0.0, "moved_outwards_ang": 0.16, "moved_sideways_ang": 0.1, "neighbours_ang": "2 Zn at 2.383, 1 Zn at 2.436", "bader_charge_e": -0.75}, {"element": "Zn", "depth_ang": 0.64, "moved_outwards_ang": -0.48, "moved_sideways_ang": 0.4, "neighbours_ang": "2 Se at 2.383, 1 Se at 2.396", "bader_charge_e": 0.77}, {"element": "Zn", "depth_ang": 2.07, "moved_outwards_ang": 0.1, "moved_sideways_ang": 0.03, "neighbours_ang": "1 Se at 2.436, 2 Se at 2.464, 1 Se at 2.492", "bader_charge_e": 0.8}, {"element": "Se", "depth_ang": 2.19, "moved_outwards_ang": -0.02, "moved_sideways_ang": 0.01, "neighbours_ang": "1 Zn at 2.396, 3 Zn at 2.465", "bader_charge_e": -0.81}], "structure": {"cell_ang": [[4.008, 0.0, 0.0], [0.0, 5.668, 0.0], [0.0, 0.0, 28.5]], "atoms_ang": ["Zn 4.008 6.068 6.731", "Se 2.004 1.520 6.091", "Zn 6.011 8.476 8.157", "Se 4.008 4.238 8.277", "Zn 8.015 11.345 10.279", "Se 6.011 7.103 10.236", "Zn 10.019 14.169 12.261", "Se 8.015 9.918 12.261", "Zn 12.023 17.003 14.265", "Se 10.019 12.752 14.265", "Zn 14.027 19.837 16.269", "Se 12.023 15.586 16.269", "Zn 16.031 22.681 18.251", "Se 14.027 18.439 18.294", "Zn 18.034 25.479 20.373", "Se 16.031 21.241 20.254", "Zn 20.038 28.739 21.800", "Se 18.034 24.190 22.440"]}}, "run_times": ["r²SCAN relaxation of the crystal, in VASP (2 atoms): 161 s on 16 vCPUs (AMD EPYC).", "a search of cuts and their faces on the learned potential PET-MAD (18 atoms): 108 s on 16 vCPUs (AMD EPYC).", "r²SCAN relaxation of a slab, in VASP (18 atoms): 804 s on 16 vCPUs (Intel Xeon).", "r²SCAN relaxation of a slab, from a shake, in VASP (18 atoms): 704 s on 16 vCPUs (AMD EPYC).", "r²SCAN single point of the closed cell, in VASP, 2 runs (18 atoms): 147 to 422 s each on 16 vCPUs (AMD EPYC).", "r²SCAN single point of a slab, in VASP, 3 runs (18 atoms): 124 to 1,575 s each on 16 vCPUs (AMD EPYC, Intel Xeon).", "r²SCAN single point of a partly opened cut, in VASP, 10 runs (18 atoms): 442 to 661 s each on 16 vCPUs (AMD EPYC, Intel Xeon).", "PBEsol relaxation of the crystal, in VASP (2 atoms): 54 s on 16 vCPUs (AMD EPYC).", "PBEsol single point of the closed cell, in VASP (18 atoms): 413 s on 16 vCPUs (Intel Xeon).", "PBEsol single point of a slab, in VASP, 2 runs (18 atoms): 342 to 358 s each on 16 vCPUs (AMD EPYC).", "PBEsol single point of a partly opened cut, in VASP (18 atoms): 266 s on 16 vCPUs (AMD EPYC).", "r²SCAN+rVV10 single point of the closed cell, in VASP (18 atoms): 537 s on 16 vCPUs (AMD EPYC).", "r²SCAN+rVV10 single point of a slab, in VASP, 2 runs (18 atoms): 607 to 732 s each on 16 vCPUs (AMD EPYC).", "r²SCAN+rVV10 single point of a partly opened cut, in VASP (18 atoms): 949 s on 16 vCPUs (AMD EPYC).", "HSE06 single point of the closed cell, in VASP (18 atoms): 1,256 s on 32 vCPUs (AMD EPYC).", "HSE06 single point of a slab, in VASP (18 atoms): 2,369 s on 32 vCPUs (AMD EPYC).", "a search of faces in a wider cell on the learned potential PET-MAD, 4 runs (36 to 72 atoms): 852 to 3,979 s each on 16 vCPUs (AMD EPYC).", "r²SCAN phonons and stiffness of the unstrained crystal, in VASP (32 atoms): 2,553 s on 32 vCPUs (AMD EPYC)."]}